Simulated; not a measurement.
{"formula": "TlOsOCl4", "space_group": "C2/m", "property": "orbital make-up of the electronic states", "method": {"name": "r²SCAN+rVV10, with Löwdin's projections of the states", "program": "our DFT code", "known_error": "In our tests on 61 crystals, our DFT code and VASP agreed within 0.05 eV on a centre and 1 point on a share nine times in ten, but another choice of orbitals often changes a share by 10 to 60% of itself, and typically moves a centre by 0.1 eV, or by 0.3 for an early metal's d and 0.7 for a metal's p."}, "notes": ["Our DFT code projects the states on free atoms' orbitals, made orthogonal by Löwdin's method, and our own script averages over energy, so counts and shares are approximate.", "A shell's centre is the mean energy of the middle 80% of its filled states, over all its element's atoms, and its marks are the means around their 10% and 90% points. Its count includes its share of the bonds, so a formally empty shell has one too.", "What a shell has below the lowest energy that is counted, as in the 2s bands of N, O and F, is left out, so its count can be short.", "Energies are from the valence-band top, and states are counted down to −12 eV, or −17 for Tl 6s. A shell may have gaps between its marks, so its centre is a mean and needn't be a level. Weight in a distant band can pull a mark far out, and the centre too.", "The shares of the highest filled and the lowest empty state are means over any states that are degenerate with them. Those within 0.3 eV can differ, since a flatter band nearby can outweigh that state.", "The rest of the states lies in shells that aren't named, such as most elements' outer s, or in no orbital, as between the atoms. Most metals' empty p shells aren't projected on, so their neighbours' counts and shares take in part of that weight.", "These states are calculated without spin–orbit coupling, which would split Os 5d and Tl 6p, and could mix or swap the make-up of the band edges.", "The remaining notes are on the crystal's structure and ground state.", "The ground state's two gaps alone don't show whether spin–orbit coupling has inverted the bands.", "Without a U, the gap in r²SCAN+rVV10 of a compound with moments on an open d shell can be several times too narrow.", "The magnetic orders were compared without spin–orbit coupling, which is strong on Os, and can change which is lowest.", "r²SCAN+rVV10 can choose the wrong magnetic order, or give one to a crystal that really has none."], "caution": "The crystal's structure or ground state is in some doubt; see the notes after the results.", "structure": {"cell": {"a": 11.926, "b": 3.726, "c": 7.319, "beta": 108.94}, "sites": [["Tl", "2a", 0, 0, 0], ["Os", "2d", 0, 0.5, 0.5], ["O", "2c", 0, 0, 0.5], ["Cl", "4i", 0.3509, 0, 0.1975], ["Cl", "4i", 0.3588, 0, 0.6577]], "relaxed_in": "r²SCAN+rVV10", "starting_structure": "a guess, made by putting other elements into another crystal's structure, and relaxing or resizing it with learned potentials"}, "values": {"filled_shells": {"Tl 6s": {"electrons_per_atom": 1.9, "centre_eV": -3.7, "lower_mark_eV": -6.1, "upper_mark_eV": -0.9}, "Tl 6p": {"electrons_per_atom": 0.6, "centre_eV": -3.45, "lower_mark_eV": -5.8, "upper_mark_eV": -1.5}, "Os 5d": {"electrons_per_atom": 5.7, "centre_eV": -4.22, "lower_mark_eV": -6.9, "upper_mark_eV": -0.5}, "O 2p": {"electrons_per_atom": 4.7, "centre_eV": -4.92, "lower_mark_eV": -8.1, "upper_mark_eV": -1.6}, "Cl 3p": {"electrons_per_atom": 5.3, "centre_eV": -3.08, "lower_mark_eV": -5.6, "upper_mark_eV": -1.4}}, "shares_within_0.3_eV_of_the_valence_band_top_percent": {"Os 5d": 48, "O 2p": 26, "Cl 3p": 21, "Tl 6s": 2, "Tl 6p": 1, "the rest": 2}, "shares_within_0.3_eV_of_the_conduction_band_bottom_percent": {"Os 5d": 55, "Cl 3p": 36, "Tl 6s": 5, "Tl 6p": 2, "O 2p": 1, "the rest": 1}, "shares_of_the_highest_filled_state_percent": {"Os 5d": 41, "Cl 3p": 26, "O 2p": 26, "Tl 6s": 6, "the rest": 2}, "shares_of_the_lowest_empty_state_percent": {"Os 5d": 66, "Cl 3p": 30, "Tl 6p": 2, "the rest": 1}}, "ground_state": {"method": "r²SCAN+rVV10", "program": "our DFT code", "energy_above_hull_meV_per_atom": 0, "magnetic_order": "antiferromagnetic"}, "notes_on_the_results": {"notes": ["The remaining notes are on the crystal's structure and ground state.", "Against the structure on which the magnetic orders were first compared, the lowest one's relaxation strains the crystal by up to 1.2%."]}, "run_times": {"this_property": ["Our DFT code, r²SCAN+rVV10 single point with density of states, 3 runs (14 atoms, 640-point k-mesh for the density of states, spin-polarised): from 80 s to 2.7 min (both of those: 100 k-points) on 16 vCPUs, summing to 6.6 min."]}}